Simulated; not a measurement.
{"formula": "FrAgMgS2", "space_group": "Cmme", "property": "orbital make-up of the electronic states", "method": {"name": "r²SCAN+rVV10, with Löwdin's projections of the states", "program": "our DFT code", "known_error": "In our tests on 61 crystals, our DFT code and VASP agreed within 0.05 eV on a centre and 1 point on a share nine times in ten, but another choice of orbitals often changes a share by 10 to 60% of itself, and typically moves a centre by 0.1 eV, or by 0.3 for an early metal's d and 0.7 for a metal's p."}, "notes": ["Our DFT code projects the states on free atoms' orbitals, made orthogonal by Löwdin's method, and our own script averages over energy, so counts and shares are approximate.", "A shell's centre is the mean energy of the middle 80% of its filled states, over all its element's atoms, and its marks are the means around their 10% and 90% points. Its count includes its share of the bonds, so a formally empty shell has one too.", "Energies are from the valence-band top, and states are counted down to −12 eV, or −17 for S 3p. A shell may have gaps between its marks, so its centre is a mean and needn't be a level. Weight in a distant band can pull a mark far out, and the centre too.", "The shares of the highest filled and the lowest empty state are means over any states that are degenerate with them. Those within 0.3 eV can differ, since a flatter band nearby can outweigh that state.", "The values leave out spin–orbit coupling.", "The remaining notes are on the crystal's structure and ground state.", "Nearly all the compounds of Fr from which the hull is built are copies of like elements' compounds, so a missing competing phase is likelier than usual.", "r²SCAN+rVV10 puts Cu's and Ag's filled d levels too high, so such a compound's gap is typically 0.6 to 1.1 eV too narrow, and can close."], "caution": "Some of these results are doubtful; see the notes after them.", "structure": {"cell": {"a": 6.197, "b": 14.22, "c": 6.232}, "sites": [["Fr", "4g", 0, 0.25, 0.2273], ["Ag", "4c", 0, 0, 0], ["Mg", "4b", 0.25, 0, 0.5], ["S", "8m", 0, 0.1023, 0.6997]], "relaxed_in": "r²SCAN+rVV10", "starting_structure": "a guess, made by putting other elements into another crystal's structure, with its cell estimated from like compounds, by learned potentials and a fit to DFT's volumes"}, "values": {"filled_shells": {"Ag 4d": {"electrons_per_atom": 9.8, "centre_eV": -3.44, "lower_mark_eV": -4.4, "upper_mark_eV": -1.8}, "S 3p": {"electrons_per_atom": 5.3, "centre_eV": -1.94, "lower_mark_eV": -4.2, "upper_mark_eV": -0.8}}, "shares_within_0.3_eV_of_the_valence_band_top_percent": {"S 3p": 49, "Ag 4d": 34, "the rest": 16}, "shares_within_0.3_eV_of_the_conduction_band_bottom_percent": {"S 3p": 9, "Ag 4d": 3, "the rest": 87}, "shares_of_the_highest_filled_state_percent": {"S 3p": 49, "Ag 4d": 36, "the rest": 15}, "shares_of_the_lowest_empty_state_percent": {"S 3p": 12, "Ag 4d": 8, "the rest": 79}}, "ground_state": {"method": "r²SCAN+rVV10", "program": "our DFT code", "energy_above_hull_meV_per_atom": 0, "magnetic_order": "none"}, "notes_on_the_results": {"notes": ["The rest of the states lies in shells that aren't named, such as most elements' outer s, or in no orbital, as between the atoms. At the conduction-band bottom it is so large that the named shells are a poor description. Most metals' empty p shells aren't projected on, so their neighbours' counts and shares take in part of that weight."]}, "run_times": {"this_property": ["Our DFT code, r²SCAN+rVV10 single point with density of states (10 atoms, 100 k-points, 900-point k-mesh for the density of states): 15 s on 16 vCPUs (AMD EPYC)."]}}